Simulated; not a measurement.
{"material": "P4mm BaTiO₃(110) on F-43m SiGe(110)", "family": "junctions of semiconductors and insulators", "design": {"substrate": "SiGe", "film": "BaTiO3", "fit": 1}, "method": "One abrupt interface between two stoichiometric slabs in vacuum, at 0 K, with the film strained to the substrate. The bulk runs that line the slabs up are on that build too, but HSE06's edges are from an earlier one, and keep the places that they have there against the middle of r²SCAN+rVV10's gap. Indices are on the axes of each space group's standard setting. Each crystal was relaxed beforehand in r²SCAN+rVV10 in VASP. The learned potential PET-MAD ranked its faces and endings, and with D3 chose the arrangement, and but for magnetic metals and some other magnets set the film's thinning and inner displacements and each slab's far face, which DFT at first holds as they are. On earlier builds of our DFT code (PAW, 480 eV, dipole correction), r²SCAN+rVV10 first relaxed up to 6 Å on each side of the interface, and the same atoms of each slab alone, for up to three pairs of endings. The reported pair is the one that then had the highest work of separation less the cost of its two cuts, which is the potential's less what the bare slabs gain in DFT. Our DFT code's own optimiser moved every atom of the film, in the joined cell and alone, and the substrate's outer layers in the joined cell. The bare substrate stayed as it was. In the joined cell the film also started from the evenly strained crystal's heights, and the lower result counts. Band edges are those of the unstrained bulk crystals in HSE06, plus any spin–orbit shift, lined up by the atoms' potentials in each slab's middle, and followed to the interface along any field there. The spin–orbit shifts of SiGe and BaTiO₃ are from r²SCAN in VASP.", "check_against_measurements": {"summary": "The valence offsets were compared with published measurements on 103 pairs, whatever face was measured, and the conduction offsets on 40, many of them derived from measured gaps. They were 0.91 and 0.93 eV off (root mean square). Half of the valence offsets were within 0.38 eV, but 19 missed by over 1 eV, and the worst by 3.9 eV. Sorted afterwards, those with a face that is said to be made neutral by a partly filled plane, or with a warning of a field, did no better than predicting no change, and those with a gap of over 6 eV were about 1.2 eV off. The work and the dipole are unchecked. About a fifth of the library was added after this comparison: most of its magnets, ordered alloys and semimetals, every crystal of over 24 atoms, and those with Pr, Nd or a noble gas.", "properties": {"valence offset": {"bar": "missed, with a mean error in a change of 0.92 eV, against a bar of 0.35 and 1.76 for predicting no change", "least_change_taken_as_resolved": "0.95 eV"}, "conduction offset": {"bar": "missed, with a mean error in a change of 0.70 eV, against a bar of 0.35 and 1.42 for predicting no change", "least_change_taken_as_resolved": "0.95 eV"}}}, "known_limit": "Our DFT code often warns that a k-mesh, which is shifted off Γ, lacks the crystal's symmetry. For 107 bulk crystals with that warning, the HSE06 gaps were within 0.1 eV of VASP's. Its effect on the slabs is untested.", "warnings": ["Nothing tests how far the two crystals would react in time, or whether this interface could be grown. Other faces, endings or oxygen contents can give very different values."], "caution": "Some of these results are doubtful; see the notes after them.", "substrate": {"formula": "SiGe", "space_group": "F-43m", "lattice_lengths_A": [5.53, 5.53, 5.53], "face": "(110)", "cells_in_the_ending": 1, "outer_planes_before_relaxing": "SiGe, SiGe at 2.0 Å", "on_the_relaxed_bare_face": "each element's outermost atom lies at a depth of 0.0 Å for Ge and 0.8 Å for Si", "hse06_gap_eV": 1.01, "r2scan_rvv10_gap_without_spin_orbit_coupling_eV": 0.72, "spin_orbit_coupling_included": true, "bare_ionisation_energy_eV": 5.11, "bare_electron_affinity_eV": 4.1}, "film": {"formula": "BaTiO3", "space_group": "P4mm", "lattice_lengths_A": [3.976, 3.976, 4.038], "face": "(110)", "cells_in_the_ending": 1, "outer_planes_before_relaxing": "O, BaTiO at 1.4 Å, O₂ at 2.8 Å (the cut goes through a plane of O₂, and leaves it partly filled, with O)", "on_the_relaxed_bare_face": "each element's outermost atom lies at a depth of 0.0 Å for O, 1.1 Å for Ba and 1.3 Å for Ti", "note": "The lattice lengths are the unstrained crystal's, and the bare levels the strained film's.", "hse06_gap_eV": 3.28, "r2scan_rvv10_gap_without_spin_orbit_coupling_eV": 2.21, "spin_orbit_coupling_included": true, "bare_ionisation_energy_eV": 6.97, "bare_electron_affinity_eV": 3.68}, "fit": "1 cell of BaTiO₃(110) on 1 of SiGe(110), with [001] along [1-10], in 21.6 Å² and 61 atoms; the film is strained by −1.7% and −3.1% in the plane, and started at +1.8% along its normal", "values": {"valence_offset_eV": null, "conduction_offset_eV": null, "work_of_separation_J_per_m2": null, "shortest_distance_across_A": 1.69, "interface_dipole_eV": null, "alignment": null}, "standard_errors": {"valence_offset_eV": null, "conduction_offset_eV": null, "interface_dipole_eV": null}, "definitions": {"valence_offset_eV": "The film's valence edge less the substrate's.", "conduction_offset_eV": "The film's conduction edge less the substrate's.", "work_of_separation_J_per_m2": "The energy to part the interface into two relaxed slabs, with the film still strained.", "shortest_distance_across_A": "The shortest distance between an atom of the substrate and one of the film.", "interface_dipole_eV": "How far joining raises the film's levels against the substrate's, from where a common vacuum level puts them.", "standard_errors": "Rough allowances for a field in a slab, charge in r²SCAN's bands or a semimetal's gap on the k-mesh. They aren't statistical, and leave out the method's own error."}, "search": ["SiGe ends, before relaxing and in one cell of its face, in SiGe, SiGe at 2.0 Å", "BaTiO₃ ends, before relaxing and in one cell of its face, in O, BaTiO at 1.4 Å, O₂ at 2.8 Å (the cut goes through a plane of O₂, and leaves it partly filled, with O)", "the far face of SiGe, away from the interface, is capped with hydrogen, which the count of atoms includes"], "other_endings": [], "bonding": "shortest distance across 1.69 Å (O–Si, the film's atom first); contacts within 1.17 times their covalent radii and 0.7 Å of both atoms' shortest: O–Si 4.6 per nm² at 1.69 Å, Ba–Ge 4.6 per nm² at 3.31 Å", "structure": {"cell_A": [[3.911, 0.0, 0.0], [0.0, 5.53, 0.0], [0.0, 0.0, 57.6]], "symbols": "Ge Si Ge Si Ge Si Ge Si Ge Si Ge Si Ge Si Ge Si Ge Si Ge Si Ge Si Ge Si H H O Ba Ti O O O Ba Ti O O O Ba Ti O O O Ba Ti O O O Ba Ti O O O Ba Ti O O O Ba Ti O O", "substrate_atoms": 26, "positions_from_the_learned_potential_A": [[1.96, 2.75, 8.04], [0.01, 1.4, 8.03], [0.01, 0.0, 9.96], [1.96, 4.15, 9.96], [1.96, 2.77, 11.92], [0.0, 1.38, 11.92], [0.0, 0.0, 13.87], [1.96, 4.15, 13.87], [1.96, 2.77, 15.83], [0.0, 1.38, 15.83], [0.0, 5.53, 17.78], [1.96, 4.15, 17.78], [1.96, 2.77, 19.74], [0.0, 1.38, 19.74], [0.0, 0.0, 21.69], [1.96, 4.15, 21.69], [1.96, 2.77, 23.65], [0.0, 1.38, 23.65], [3.91, 5.53, 25.6], [1.95, 4.13, 25.64], [1.95, 2.74, 27.6], [3.9, 1.35, 27.56], [3.91, 0.11, 29.56], [1.95, 4.24, 29.51], [1.96, 3.64, 6.79], [0.01, 0.52, 6.82], [1.97, 3.29, 50.81], [0.01, 1.91, 49.76], [1.96, 4.48, 49.53], [0.02, 4.83, 49.64], [1.98, 0.64, 48.22], [1.97, 3.33, 48.13], [3.91, 4.67, 46.72], [1.92, 1.85, 46.76], [0.03, 1.92, 46.76], [1.97, 3.3, 45.34], [1.97, 0.53, 45.32], [3.9, 1.94, 43.89], [1.91, 4.73, 43.88], [0.04, 4.68, 43.9], [1.97, 0.53, 42.48], [1.97, 3.3, 42.45], [3.9, 4.7, 41.03], [1.91, 1.96, 41.02], [0.04, 1.92, 41.04], [1.97, 3.3, 39.61], [1.97, 0.53, 39.59], [3.9, 1.94, 38.16], [1.91, 4.73, 38.15], [0.04, 4.68, 38.17], [1.97, 0.55, 36.69], [1.97, 3.32, 36.69], [3.91, 4.71, 35.34], [1.94, 1.92, 35.33], [0.02, 1.94, 35.27], [1.97, 3.33, 33.85], [1.97, 0.63, 33.77], [0.0, 2.0, 32.27], [1.95, 4.65, 32.61], [0.01, 4.77, 32.52], [1.96, 3.47, 31.02]], "relaxed_positions_A": [[1.96, 2.75, 8.04], [0.01, 1.4, 8.03], [0.01, 0.0, 9.96], [1.96, 4.15, 9.96], [1.96, 2.77, 11.92], [0.0, 1.38, 11.92], [0.0, 0.0, 13.87], [1.96, 4.15, 13.87], [1.96, 2.77, 15.83], [0.0, 1.38, 15.83], [0.0, 5.53, 17.78], [1.96, 4.15, 17.78], [1.96, 2.77, 19.74], [0.0, 1.38, 19.74], [0.0, 0.0, 21.69], [1.96, 4.15, 21.69], [1.96, 2.77, 23.65], [0.0, 1.38, 23.65], [3.9, 5.52, 25.59], [1.95, 4.13, 25.64], [1.94, 2.72, 27.59], [3.9, 1.32, 27.58], [3.89, 0.02, 29.53], [1.93, 4.17, 29.54], [1.96, 3.64, 6.79], [0.01, 0.52, 6.82], [1.87, 3.05, 50.82], [-0.09, 1.7, 49.76], [1.86, 4.26, 49.56], [-0.09, 4.62, 49.65], [1.87, 0.43, 48.24], [1.87, 3.13, 48.14], [3.82, 4.46, 46.75], [1.87, 1.62, 46.78], [-0.09, 1.73, 46.77], [1.87, 3.11, 45.3], [1.87, 0.33, 45.37], [3.82, 1.7, 43.92], [1.87, 4.42, 43.92], [-0.09, 4.5, 43.89], [1.87, 0.35, 42.45], [1.87, 3.1, 42.47], [3.82, 4.48, 41.07], [1.87, 1.69, 41.1], [-0.09, 1.73, 41.02], [1.87, 3.13, 39.57], [1.87, 0.34, 39.59], [3.82, 1.73, 38.2], [1.87, 4.47, 38.26], [-0.08, 4.51, 38.15], [1.87, 0.37, 36.68], [1.87, 3.12, 36.71], [3.82, 4.52, 35.37], [1.87, 1.73, 35.39], [-0.08, 1.76, 35.27], [1.87, 3.17, 33.86], [1.88, 0.48, 33.75], [-0.09, 1.83, 32.31], [1.86, 4.48, 32.64], [-0.08, 4.59, 32.55], [1.9, 3.36, 31.01]], "largest_force_eV_per_A": 0.016}, "notes_on_the_results": {"warnings": ["Alone, the slab of SiGe has states deep in its gap, as a face that isn't fully reconstructed does. Its bare levels, the dipole and the work may therefore be far from a real surface's, and so may the line-up where the crystals hardly bond.", "BaTiO₃'s bare levels, and so the dipole, are those of its partly filled plane, and may be far from a real surface's. So may the line-up, where the crystals hardly bond.", "The film is thin, and has vacuum above it, so one under an electrode could keep more polarisation. Where the cell is wide enough, it may have lost its field by splitting into columns that are polarised in opposite directions, in a pattern that depends on the cell and can differ between the joined cell and the film alone. The comparison with measurements had nearly rigid films, and doesn't test a freed one.", "In r²SCAN+rVV10 the joined cell has next to no gap, so charge may have passed between the crystals, which can keep the film polarised there. Its structure and bonding are less sure for that."], "why_null": "Values of valence_offset_eV, conduction_offset_eV, work_of_separation_J_per_m2, interface_dipole_eV and alignment that aren't known to be sound are left out."}, "run_times": ["structure search with the learned potential PET-MAD and D3 (61 atoms): 132 s on 16 vCPUs (Intel Xeon).", "r²SCAN+rVV10 potentials and edges of a bulk crystal in our DFT code, 2 runs (2 to 5 atoms): 3 to 7 s each on 16 vCPUs (AMD EPYC, Intel Xeon).", "HSE06 band edges of a bulk crystal in our DFT code, 2 runs (2 to 5 atoms): 4 to 14 s each on 16 vCPUs (AMD EPYC, Intel Xeon).", "r²SCAN+rVV10 relaxation of a slab in our DFT code, 3 runs (26 to 61 atoms): 44 to 136 s each on 16 vCPUs (AMD EPYC, Intel Xeon).", "r²SCAN+rVV10 single point of a slab in our DFT code, 3 runs (26 to 61 atoms): 17 to 64 s each on 16 vCPUs (AMD EPYC).", "r²SCAN+rVV10 single point of a slab in our DFT code, 6 runs (26 to 61 atoms): 26 to 310 s each on 8 vCPUs (AMD EPYC, Intel Xeon).", "potentials and band edges of a bulk crystal in our DFT code, in r²SCAN+rVV10, 2 runs (2 to 5 atoms): 9 to 10 s each on 16 vCPUs (AMD EPYC, Intel Xeon).", "r²SCAN+rVV10 relaxation of a slab in our DFT code, by its own optimiser, 2 runs (61 atoms): 176 to 217 s each on 32 vCPUs (Intel Xeon).", "r²SCAN+rVV10 relaxation of a slab in our DFT code, by its own optimiser (35 atoms): 29 s on 16 vCPUs (AMD EPYC).", "HSE06 band edges of SiGe, at listed points and over the zone, in our DFT code (2 atoms): 6 s on 16 vCPUs (AMD EPYC).", "HSE06 band edges of BaTiO₃, at listed points and over the zone, in our DFT code (5 atoms): 11 s on 16 vCPUs (AMD EPYC)."]}